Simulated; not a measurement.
{"series": "The size of Cu on a site of B in crystals with a gap, at the charge -2", "what_changes": "the host", "about": "These values are gathered from the members' own records, and the series may have further members that aren't given here. A pair of members is compared in the methods that have both. The methods disagree on it if two put it in opposite orders, each by more than any stated margin, and it's otherwise too close to tell if one is within that margin. Signs are counted likewise. A percentage is null where the mean size is within the margin. Agreement between methods doesn't show that they're right.", "quantities": [{"quantity": "the relaxation volume with the Fermi level tied to the valence band's edge, in Å³", "methods_and_checks": ["Plane-wave PAW DFT, from supercells' stresses, with each method on its own lattice. Against measurements, and as a share of their mean size, HSE06 missed the volumes of 12 dopants in Si, Ge, GaAs and diamond by 20% on average, the pressure shifts of 16 levels in Si, Ge, GaAs and InP by 19%, and the traceless dipoles of 6 defects in Si and diamond by 26%, with every clear sign right. Most of those levels' shifts are largely the band's own. No other host was checked, and so no oxide or nitride."], "members": [{"member": "zinc-blende BAs", "HSE06": 11.6, "DD-r²SCAN": 11.3, "r²SCAN": 11.2}, {"member": "zinc-blende BN", "HSE06": 10.2, "DD-r²SCAN": 10.2, "r²SCAN": 10.2}], "agreement": {"margin": 0.7, "all methods": {"on_each_member's_sign": {"agree": 2, "disagree": 0}, "on_each_pair's_order": {"agree": 1, "disagree": 0}}, "DD-r²SCAN against HSE06": {"on_each_member's_sign": {"agree": 2, "disagree": 0}, "on_each_pair's_order": {"agree": 1, "disagree": 0}, "mean_difference": -0.15, "mean_absolute_difference_as_percent_of_the_mean_size": 1.4, "mean_absolute_difference_in_changes_between_members_as_percent_of_their_mean_size": 21.4}, "r²SCAN against HSE06": {"on_each_member's_sign": {"agree": 2, "disagree": 0}, "on_each_pair's_order": {"agree": 1, "disagree": 0}, "mean_difference": -0.2, "mean_absolute_difference_as_percent_of_the_mean_size": 1.8, "mean_absolute_difference_in_changes_between_members_as_percent_of_their_mean_size": 28.6}}}]}